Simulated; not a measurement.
{"subject": "Segregation of O to the Σ5 (310)[001] symmetric tilt boundary of Rh (fcc)", "series": ["Guests at the Σ5 (310)[001] symmetric tilt boundary of Rh (fcc), in which the guest changes", "O at the grain boundaries of Rh (fcc), in which the boundary changes", "O at the Σ5 (310)[001] symmetric tilt boundary of fcc metals, in which the host changes"], "method": "Plane-wave PAW r²SCAN, at a cutoff of 540 eV, with no spin–orbit coupling, zero-point energy or entropy. The periodic cell has 152 sites and one guest for every 0.91 nm² of the boundary, 9.7 Å from its images. Its size is fixed, and its second boundary, whose atoms are held, is 11.8 Å away. The learned potential PET-MAD proposed forms at the boundary from 53 starts. r²SCAN relaxed 7 of those forms, mostly the likeliest to be lowest. The perfect crystal, in a cell of 108 sites, was searched likewise. The starts had the guest both on sites and in holes, and an atom that it replaces goes to the perfect crystal. A guest beside a vacancy wasn't tried, and a large one may lie lower there. Relaxations ran to 0.015 eV/Å, looser than the program's default, on 4 k-points with a Gaussian smearing of 0.25 eV. Each energy is a single point on 28 k-points, at a smearing of 0.15 eV, with a search for lower electronic states, extrapolated to no smearing. In those the program solves a few k-points and interpolates to the rest, which isn't its default, and the search's trials take a coarser mesh. The other cells' meshes are about as dense. The other methods are such single points on r²SCAN's lowest structures, scaled to their own volume of Rh: PBEsol (510 eV, lengths × 0.9943) and RPBE (510 eV, lengths × 1.0142). Neighbours are an element's atoms up to 1.25 times as far as its nearest. A segregation energy is a form's energy less that of the guest's lowest form in the perfect crystal, so a negative one means that the boundary binds it. Whether the guest would dissolve or precipitate isn't tested.", "known_errors": "In our tests on 14 cases in metals, twice the area moved the lowest segregation energy by 0.04 eV on average (6% of the mean size, and at most 0.20 eV), and the change in the work of separation by 0.05 eV on average (5% of the mean size, and at most 0.39 eV). Harder searches on other potentials found a form over 0.05 eV lower, in the bulk or at the boundary, in none of 40 random cases, and on the faces in 1 of 40.", "lab_check": "This sort missed its lab check, of segregation energies in metals. Differences between guests' enthalpies in one metal were off by 0.43 eV, or 139% of their measured size. The median of three of our higher-energy boundaries stood for a polycrystal. Ours is the lowest site's energy at 0 K, while a measurement is made hot, and averages over many sites.", "clean_boundary": {"method": "r²SCAN", "crystal": "fcc", "sigma": 5, "disorientation_deg": 36.87, "energy_J_m2": 1.458, "excess_volume_A": 0.35, "work_of_separation_J_m2": 4.14, "roomiest_hole_radius_A": 2.08, "roomiest_hole_radius_in_the_bulk_A": 1.9, "repeat_in_coincidence_cells": 1, "found_by": "A search of 3,467 trials on interatomic potentials, ranked by the learned PET-MAD, varied the grains' slide, the boundary's number of atoms and its repeat, at the crystal's composition. r²SCAN relaxed the lowest candidates, and this is the lowest of those that ended soundly, or the simplest that ties with it."}, "in_the_perfect_crystal": [{"form": "interstitial", "r²SCAN": {"nearest_site_of_the_clean_cell_A": 1.64, "guest_to_neighbours_A": {"Rh": [1.91, 1.91, 1.91, 1.91]}, "guest_Voronoi_volume_A3": 10.2, "largest_move_of_the_host_A": 0.26, "guest_Bader_charge_e": -0.87}}, {"form": "in place of Rh", "r²SCAN": {"site_without_the_guest": {"neighbours": "12 Rh at a mean 2.69 Å", "Voronoi_volume_A3": 13.7}, "guest_off_that_site_A": 1.05, "guest_to_neighbours_A": {"Rh": [1.97, 1.97, 1.97]}, "guest_Voronoi_volume_A3": 12.9, "largest_move_of_the_host_A": 0.07, "guest_Bader_charge_e": -0.8, "above_the_lowest_eV": 0.29}}], "at_the_boundary": [{"form": "interstitial, 0.4 Å from the plane", "such_places_per_nm2": 17.51, "r²SCAN": {"nearest_site_of_the_clean_cell_A": 1.76, "guest_to_neighbours_A": {"Rh": [1.96, 1.99, 2.01, 2.05]}, "guest_Voronoi_volume_A3": 10.6, "largest_move_of_the_host_A": 0.24, "guest_Bader_charge_e": -0.88, "segregation_energy_eV": -1.35}}, {"form": "interstitial, 1.8 Å from the plane", "such_places_per_nm2": 17.51, "r²SCAN": {"nearest_site_of_the_clean_cell_A": 1.07, "guest_to_neighbours_A": {"Rh": [1.99, 2.02, 2.02, 2.05]}, "guest_Voronoi_volume_A3": 11.7, "largest_move_of_the_host_A": 1.06, "guest_Bader_charge_e": -0.88, "segregation_energy_eV": -1.34}}, {"form": "interstitial, 1.4 Å from the plane", "such_places_per_nm2": 8.76, "r²SCAN": {"nearest_site_of_the_clean_cell_A": 1.0, "guest_to_neighbours_A": {"Rh": [1.99, 2.09, 2.09, 2.12]}, "guest_Voronoi_volume_A3": 11.8, "largest_move_of_the_host_A": 1.07, "guest_Bader_charge_e": -0.88, "segregation_energy_eV": -1.2}}, {"form": "interstitial, 0.7 Å from the plane", "such_places_per_nm2": 17.51, "r²SCAN": {"nearest_site_of_the_clean_cell_A": 1.55, "guest_to_neighbours_A": {"Rh": [1.98, 2.0, 2.0, 2.0]}, "guest_Voronoi_volume_A3": 11.1, "largest_move_of_the_host_A": 0.46, "guest_Bader_charge_e": -0.89, "segregation_energy_eV": -1.17}}, {"form": "interstitial, 0.4 Å from the plane", "such_places_per_nm2": 8.76, "r²SCAN": {"nearest_site_of_the_clean_cell_A": 1.84, "guest_to_neighbours_A": {"Rh": [2.05, 2.05, 2.06, 2.07, 2.07]}, "guest_Voronoi_volume_A3": 10.7, "largest_move_of_the_host_A": 0.24, "guest_Bader_charge_e": -0.9, "segregation_energy_eV": -1.13}}, {"form": "interstitial, 0.8 Å from the plane", "such_places_per_nm2": 8.76, "r²SCAN": {"nearest_site_of_the_clean_cell_A": 1.95, "guest_to_neighbours_A": {"Rh": [2.06, 2.06, 2.15, 2.16, 2.37, 2.56]}, "guest_Voronoi_volume_A3": 10.2, "largest_move_of_the_host_A": 0.12, "guest_Bader_charge_e": -0.89, "segregation_energy_eV": -1.1}}], "lowest_form": {"segregation_energy_eV": {"r²SCAN": -1.35, "PBEsol": -1.53, "RPBE": -1.27}, "agreement": "The methods agree on the sign. In r²SCAN, PBEsol and RPBE the boundary binds the guest. They span 0.26 eV, or 17% of the largest."}, "cohesion": {"method": "The cell is parted at the weakest cut that was found for the clean boundary (others may be as weak) by 13 Å of vacuum, with a dipole correction, and relaxed. The change in the work of separation is the guest's energy on the faces less that in its lowest form at the boundary (Rice and Wang's measure), so a positive one strengthens it and a negative one embrittles it. This is ideal brittle parting, with no plasticity, and it matters only as far as the guest gathers there. r²SCAN relaxed 3 of the potential's forms on the faces.", "lab_check": "This sort passed its lab check, of the sign of a guest's effect on cohesion in metals. Most of those measurements are loose, and the size of the change is unchecked.", "with_the_guest_in_its_lowest_form_on_or_just_under_either_face": {"form": "added, 0.9 Å beyond the outermost plane of a face", "r²SCAN": {"guest_to_neighbours_A": {"Rh": [1.97, 2.04, 2.04]}, "largest_move_of_the_host_A": 0.15, "guest_Bader_charge_e": -0.83, "change_in_work_function_eV": 0.23, "segregation_energy_eV": -3.45}, "change_in_work_of_separation_eV_per_guest": {"r²SCAN": -2.1, "PBEsol": -2.26, "RPBE": -2.17}, "at_this_coverage": {"r²SCAN": {"J_m2": -0.37, "percent_of_the_clean_work": -8.9}}, "agreement": "The methods agree on the sign. In r²SCAN, PBEsol and RPBE it lowers the work of separation of the boundary. They span 0.16 eV, or 7% of the largest."}, "with_the_guest_left_where_that_cut_finds_it": "the same form"}, "structure": {"about": "The lowest form at the boundary, relaxed in r²SCAN, in Å, from the guest outwards. The boundary is normal to z.", "cell": [[7.601, 6.009, 0.0], [-7.601, 6.009, 0.0], [0.0, 0.0, 23.541]], "atoms": "O 0.00 0.00 0.00; Rh 1.51 -0.78 -0.98; Rh 1.40 0.18 1.41; Rh -0.68 -1.78 0.63; Rh -0.62 1.35 -1.41; Rh -2.52 -0.62 -0.99; Rh -0.57 1.97 1.95; Rh 1.35 2.50 0.21; Rh -2.52 0.10 1.40; Rh -0.57 -1.15 -2.70; Rh -0.57 -0.48 3.12; Rh -2.47 2.41 0.21; Rh 1.34 0.65 -3.26; Rh 1.33 -2.30 2.48; Rh 3.23 1.27 -1.39; Rh 3.29 -1.73 0.68; Rh 1.35 -3.59 0.19; Rh 1.35 -2.99 -2.21; Rh 1.35 3.06 -2.18; Rh -2.48 0.66 -3.27; Rh 1.34 1.32 3.75; Rh -2.47 -2.32 2.49; Rh 3.25 1.92 1.92; Rh 3.27 -1.14 -2.73; Rh -2.47 -2.95 -2.15; Rh -2.49 -3.63 0.20; Rh -0.58 4.34 0.63; Rh -2.47 3.07 -2.17; Rh 3.24 -0.49 3.11; Rh -0.57 -4.11 1.88; Rh -0.56 2.47 -3.87; Rh -2.47 1.31 3.74; Rh 1.34 3.72 2.50; Rh -4.36 -1.68 0.64; Rh -4.37 1.28 -1.39; Rh -0.56 -4.74 -1.37; Rh 1.34 -1.73 -4.51; Rh -2.46 3.70 2.50; Rh -0.56 0.07 -5.08; Rh -4.37 1.90 1.91; Rh 1.33 -1.11 4.88; Rh -0.56 -2.90 4.31; Rh -4.37 -1.14 -2.68; Rh 5.13 -0.63 -0.97; Rh -0.57 -3.54 -3.87; Rh 5.14 0.09 1.40; Rh -0.56 3.10 4.34; Rh -4.38 -0.49 3.13; Rh -2.46 -1.73 -4.50; Rh -0.56 4.87 -2.66; Rh -0.56 0.70 5.52; Rh -2.47 -1.11 4.89; Rh 3.24 2.47 -3.88; Rh 3.25 0.07 -5.09; Rh 1.34 1.86 -5.66; Rh 3.23 -2.90 4.32; Rh 5.15 0.66 -3.25; Rh 1.33 -4.69 3.73; Rh 3.24 3.11 4.33; Rh -4.35 2.47 -3.90; Rh -0.56 5.50 3.12; Rh 1.34 4.28 -4.51; Rh -6.26 -0.64 -0.97; Rh -6.27 0.10 1.38; Rh 3.24 0.69 5.51; Rh -2.45 1.86 -5.67; Rh 5.15 1.31 3.74; Rh -4.36 0.07 -5.09; Rh -0.56 -2.34 -6.28; Rh 1.34 2.50 6.15; Rh -0.56 -1.72 6.71; Rh 1.35 -0.53 -6.90; Rh 1.34 4.90 4.90; Rh -4.37 0.70 5.51; Rh -2.47 2.50 6.14; Rh 5.17 -1.74 -4.53; Rh -6.27 0.64 -3.25; Rh 1.34 -4.15 -5.66; Rh 1.34 -3.50 6.13; Rh 5.15 -1.12 4.91; Rh -0.55 3.67 -6.29; Rh -2.46 -0.53 -6.90; Rh 1.34 0.07 7.28; Rh 3.25 -2.34 -6.28; Rh -2.46 -3.51 6.13; Rh -0.55 1.26 -7.48; Rh 3.24 -1.72 6.71; Rh -0.56 -5.31 5.51; Rh -2.46 0.08 7.28; Rh 5.14 1.86 -5.66; Rh -4.36 -2.34 -6.28; Rh -0.56 4.29 6.72; Rh -0.56 1.88 7.91; Rh -4.36 -1.72 6.71; Rh 3.24 1.27 -7.48; Rh 5.15 -0.52 -6.90; Rh 1.34 -2.94 -8.05; Rh 7.04 0.07 -5.08; Rh 1.34 3.06 -8.05; Rh -4.36 1.27 -7.48; Rh 3.24 1.88 7.91; Rh -0.56 -1.14 -8.67; Rh -0.56 -4.74 -7.48; Rh 5.14 0.08 7.29; Rh -2.46 -2.95 -8.05; Rh -0.56 -4.13 7.91; Rh 1.34 -2.32 8.54; Rh -2.46 3.06 -8.06; Rh -0.56 -0.52 9.12; Rh -2.46 -2.32 8.54; Rh -4.36 1.88 7.91; Rh -6.26 -0.53 -6.90; Rh 3.24 -1.14 -8.68; Rh 1.34 3.70 8.54; Rh 1.35 0.68 -9.31; Rh -6.26 0.08 7.29; Rh -2.46 3.69 8.54; Rh -2.46 0.68 -9.30; Rh 3.24 -0.52 9.13; Rh -4.36 -1.14 -8.68; Rh 1.34 1.28 9.62; Rh -0.56 4.88 -8.68; Rh -2.46 1.28 9.62; Rh -4.36 -0.52 9.13; Rh -0.56 2.48 -9.89; Rh -0.56 -3.53 -9.89; Rh 1.34 -1.72 -10.39; Rh 5.14 0.68 -9.31; Rh -0.56 5.49 9.13; Rh 3.24 2.48 -9.90; Rh 1.34 -4.73 9.62; Rh -2.46 -1.72 -10.39; Rh -0.56 -2.94 10.40; Rh -0.56 3.07 10.40; Rh 1.34 -1.03 10.80; Rh 5.14 1.28 9.62; Rh -4.36 2.48 -9.89; Rh -2.46 -1.03 10.80; Rh -0.56 0.07 -11.16; Rh -6.26 0.68 -9.31; Rh 3.24 -2.94 10.40; Rh 1.34 4.29 -10.39; Rh 3.24 3.07 10.40; Rh 3.24 0.07 -11.16; Rh 5.14 -1.72 -10.39; Rh 1.34 1.97 -11.57; Rh -4.36 0.07 -11.16; Rh -2.46 1.97 -11.57; Rh 5.14 -1.03 10.80; Rh 1.34 -4.04 -11.57; Rh -2.46 -4.04 -11.57; Rh -6.26 -1.03 10.80; Rh 7.04 0.07 -11.16"}, "run_times": ["relaxations with the learned potential PET-MAD, which propose the guest's sites, 3 runs (108 to 152 atoms): 64 to 546 s each on 16 vCPUs (AMD EPYC, Intel Xeon).", "r²SCAN relaxation, 5 runs (108 to 152 atoms): 141 to 424 s each on 8 vCPUs (AMD EPYC).", "r²SCAN single point, with a search for lower electronic states, in the DFT code, 2 runs (108 to 109 atoms): 40 to 45 s each on one H100.", "r²SCAN single point, with a search for lower electronic states, in the DFT code, 10 runs (108 to 153 atoms): 40 to 320 s each on one H200.", "PBEsol stresses of the perfect crystal, for its lattice, in the DFT code (1 atoms): 6 s on 16 vCPUs (AMD EPYC).", "PBEsol single point, with a search for lower electronic states, in the DFT code, 6 runs (108 to 153 atoms): 24 to 44 s each on one H200.", "RPBE stresses of the perfect crystal, for its lattice, in the DFT code (1 atoms): 5 s on 16 vCPUs (AMD EPYC).", "RPBE single point, with a search for lower electronic states, in the DFT code, 5 runs (109 to 153 atoms): 27 to 51 s each on one H200.", "RPBE single point, with a search for lower electronic states, in the DFT code (108 atoms): 22 s on one H100.", "r²SCAN relaxation, 16 runs (152 to 153 atoms): 14 to 25 s each on one H200.", "r²SCAN single point, with a search for lower electronic states, in the DFT code (152 atoms): 1,753 s on 16 vCPUs (AMD EPYC)."]}